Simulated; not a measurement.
{"formula": "Cs6YTe4", "space_group": "P6_3mc", "property": "Bader charges", "method": {"name": "r²SCAN+rVV10, with Bader's analysis of the density", "program": "our DFT code", "known_error": "In our tests on over 100 crystals, our DFT code's and VASP's mean charges of an element differed by 0.01 e in the median, and by about 0.3 e at most, in perchlorates, where our DFT code's match a calculation with all the electrons."}, "notes": ["Sites are numbered by element in the order of the structure's list, and are given only where an element's atoms differ by 0.05 e or more.", "A Bader charge is not an oxidation state: in a salt it's usually smaller, and in an alloy it also counts how the atoms share the space.", "Our own script averages the atoms' charges, and gives any maximum of the density on a bond between two like atoms of a non-metal or metalloid to those atoms.", "Electrons between the atoms, as in an electride, count as an atom's unless the density has a maximum there.", "The values leave out spin–orbit coupling.", "The remaining notes are on the crystal's structure and ground state.", "r²SCAN+rVV10 can give a metal moments that are too large, or that the real one lacks, and can choose the wrong order."], "caution": "The crystal's structure or ground state is in some doubt; see the notes after the results.", "structure": {"cell": {"a": 12.139, "c": 9.031}, "sites": [["Cs", "6c", 0.1329, 0.8671, 0], ["Cs", "6c", 0.4728, 0.5272, 0.3059], ["Y", "2b", "1/3", "2/3", 0.7009], ["Te", "2b", "1/3", "2/3", 0.026], ["Te", "6c", 0.2014, 0.7986, 0.5963]], "relaxed_in": "r²SCAN+rVV10", "starting_structure": "a guess, made by putting other elements into another crystal's structure, and relaxing or resizing it with learned potentials"}, "values": {"mean_charges_e": {"Cs": 0.7, "Y": 1.74, "Te": -1.42}, "charges_of_unlike_sites_e": {"Cs1": 0.66, "Cs2": 0.74}, "mean_basin_volumes_Å3": {"Cs": 47.4, "Y": 18.9, "Te": 64.1}, "electrons_outside_the_atoms_per_formula_unit": 0.28}, "ground_state": {"method": "r²SCAN+rVV10", "program": "our DFT code", "energy_above_hull_meV_per_atom": 18, "magnetic_order": "ferromagnetic", "kind_of_order_is_decided_in_this_method": false}, "notes_on_the_results": {"notes": ["The density has maxima away from the nuclei, whose 0.28 electrons per formula unit belong to no atom.", "The basins leave out 3% of the cell, where the density is under 0.001 electrons per bohr³ or belongs to no atom.", "The remaining notes are on the crystal's structure and ground state.", "The magnetic order is undecided, since a rougher run with opposed spins, which are slight within the atomic spheres, ended near or below parallel spins and wasn't followed up.", "The ground state's Fermi level lies about 0.8 eV above a gap of about 2.0 eV, with 2 electrons between them for every 22 atoms."]}, "run_times": {"this_property": ["Our DFT code, r²SCAN+rVV10 single point with Bader charges, 2 runs (22 atoms, 96 k-points, spin-polarised): 4.2 to 7.9 min each on 16 vCPUs (Intel Xeon)."]}}